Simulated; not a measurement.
{"material": "Cmcm MgTi₂O₅(001) on P-3m1 HfS₂(0001)", "family": "junctions of semiconductors and insulators", "design": {"substrate": "HfS2", "film": "MgTi2O5", "fit": 1}, "method": "One abrupt interface between two stoichiometric slabs in vacuum, at 0 K, with the film strained to the substrate. Indices are on the axes of each space group's standard setting. Each crystal was relaxed beforehand in r²SCAN+rVV10 in VASP. The learned potential PET-MAD ranked its faces and endings, and with D3 chose the arrangement, and but for magnetic metals and some other magnets set the film's thinning and inner displacements and each slab's far face, which DFT holds as they are. r²SCAN+rVV10 in our DFT code (PAW, 480 eV, dipole correction) relaxed up to 6 Å on each side of the interface, and the same atoms of each slab alone, for up to three pairs of endings. The values are those of the pair with the highest work of separation less the cost of its two cuts, which is the potential's less what the bare slabs gain in DFT. Band edges are those of the unstrained bulk crystals in HSE06, plus any spin–orbit shift from r²SCAN in VASP, lined up by the atoms' potentials in each slab's middle, and followed to the interface along any field there.", "check_against_measurements": {"summary": "The valence offsets were compared with published measurements on 103 pairs, whatever face was measured, and the conduction offsets on 40, many of them derived from measured gaps. They were 0.91 and 0.93 eV off (root mean square). Half of the valence offsets were within 0.38 eV, but 19 missed by over 1 eV, and the worst by 3.9 eV. Sorted afterwards, those with a face that is said to be made neutral by a partly filled plane, or with a warning of a field, did no better than predicting no change, and those with a gap of over 6 eV were about 1.2 eV off. The work and the dipole are unchecked. About a fifth of the library was added after this comparison: most of its magnets, ordered alloys and semimetals, every crystal of over 24 atoms, and those with Pr, Nd or a noble gas.", "properties": {"valence offset": {"bar": "missed, with a mean error in a change of 0.92 eV, against a bar of 0.35 and 1.76 for predicting no change", "least_change_taken_as_resolved": "0.95 eV"}, "conduction offset": {"bar": "missed, with a mean error in a change of 0.70 eV, against a bar of 0.35 and 1.42 for predicting no change", "least_change_taken_as_resolved": "0.95 eV"}}}, "known_limit": "Our DFT code often warns that a k-mesh, which is shifted off Γ, lacks the crystal's symmetry. For 107 bulk crystals with that warning, the HSE06 gaps were within 0.1 eV of VASP's. Its effect on the slabs is untested.", "warnings": ["Nothing tests how far the two crystals would react in time, or whether this interface could be grown. Other faces, endings or oxygen contents can give very different values."], "substrate": {"formula": "HfS2", "space_group": "P-3m1", "lattice_lengths_A": [3.63, 3.63, 5.885], "face": "(0001)", "cells_in_the_ending": 1, "outer_planes_before_relaxing": "S, Hf at 1.4 Å, S at 2.9 Å", "on_the_relaxed_bare_face": "each element's outermost atom lies at a depth of 0.0 Å for S and 1.4 Å for Hf", "hse06_gap_eV": 1.85, "r2scan_rvv10_gap_without_spin_orbit_coupling_eV": 1.33, "spin_orbit_coupling_included": true, "bare_ionisation_energy_eV": 6.81, "bare_electron_affinity_eV": 4.96}, "film": {"formula": "MgTi2O5", "space_group": "Cmcm", "lattice_lengths_A": [3.732, 9.705, 9.969], "face": "(001)", "cells_in_the_ending": 1, "outer_planes_before_relaxing": "MgO, O at 1.4 Å, TiO at 1.8 Å", "on_the_relaxed_bare_face": "each element's outermost atom lies at a depth of 0.0 Å for O, 0.1 Å for Mg and 1.7 Å for Ti", "note": "The lattice lengths are the unstrained crystal's, and the bare levels the strained film's.", "hse06_gap_eV": 4.45, "r2scan_rvv10_gap_without_spin_orbit_coupling_eV": 3.23, "spin_orbit_coupling_included": false, "bare_ionisation_energy_eV": 6.17, "bare_electron_affinity_eV": 1.72}, "fit": "4 cells of MgTi₂O₅(001) on 6 of HfS₂(0001), with [100] along [11-20], in 68.5 Å² and 200 atoms; the film is strained by −2.7% and −2.8% in the plane and +2.5% along its normal", "values": {"valence_offset_eV": 0.54, "conduction_offset_eV": 3.15, "work_of_separation_J_per_m2": 0.3, "shortest_distance_across_A": 2.91, "interface_dipole_eV": -0.09, "alignment": "staggered (type II), with the lower conduction edge in HfS₂ and the higher valence edge in MgTi₂O₅"}, "standard_errors": {"valence_offset_eV": 0.75, "conduction_offset_eV": 0.75, "interface_dipole_eV": 0.13, "shortest_distance_across_A": 0.01}, "definitions": {"valence_offset_eV": "The film's valence edge less the substrate's.", "conduction_offset_eV": "The film's conduction edge less the substrate's.", "work_of_separation_J_per_m2": "The energy to part the interface into two relaxed slabs, with the film still strained.", "shortest_distance_across_A": "The shortest distance between an atom of the substrate and one of the film.", "interface_dipole_eV": "How far joining raises the film's levels against the substrate's, from where a common vacuum level puts them.", "standard_errors": "Rough allowances for tied endings, a field in a slab, charge in r²SCAN's bands or a semimetal's gap on the k-mesh. They aren't statistical, and leave out the method's own error."}, "search": ["the learned potential PET-MAD, with D3's dispersion, relaxed 32 placings of 2 pairs of endings, and has a work of separation of 0.56 J/m² for this one", "HfS₂ ends, before relaxing and in one cell of its face, in S, Hf at 1.4 Å, S at 2.9 Å", "MgTi₂O₅ ends, before relaxing and in one cell of its face, in MgO, O at 1.4 Å, TiO at 1.8 Å"], "other_endings": ["in the same DFT with MgTi₂O₅ ending in O, TiO at 0.5 Å, TiO at 1.8 Å, O at 2.3 Å, which ranks 0.01 J/m² behind: valence offset −0.96 eV, conduction offset +1.64 eV, dipole +0.17 eV and work of separation 0.29 J/m², with a bare ionisation energy of 7.95 eV for MgTi₂O₅ and O–S nearest across (its joined cell's furthest atom, of Ti, moved 0.23 Å)", "another pair of endings ties with the first, in this ranking or in the potential's alone, so its values could have come first"], "bonding": "shortest distance across 2.91 Å (O–S, the film's atom first); contacts within 1.17 times their covalent radii and 0.7 Å of both atoms' shortest: none", "structure": {"cell_A": [[3.63, 0.0, 0.0], [0.0, 18.861, 0.0], [0.0, 0.0, 56.0]], "symbols": "S Hf S S Hf S S Hf S S Hf S S Hf S S Hf S S Hf S S Hf S S Hf S S Hf S S Hf S S Hf S S Hf S S Hf S S Hf S S Hf S S Hf S S Hf S S Hf S S Hf S S Hf S S Hf S S Hf S S Hf S O Ti O O Ti O Mg O O Ti O O Ti O Mg O O Ti O O Ti O Mg O O Ti O O Ti O Mg O O Ti O O Ti O Mg O O Ti O O Ti O Mg O O Ti O O Ti O Mg O O Ti O O Ti O Mg O O Ti O O Ti O Mg O O Ti O O Ti O Mg O O Ti O O Ti O Mg O O Ti O O Ti O Mg O O Ti O O Ti O Mg O O Ti O O Ti O Mg O O Ti O O Ti O Mg O O Ti O O Ti O Mg O", "substrate_atoms": 72, "positions_from_the_learned_potential_A": [[1.81, 1.04, 7.0], [3.62, 18.85, 8.44], [3.63, 2.09, 9.87], [1.81, 1.05, 12.88], [0.0, 0.0, 14.32], [-0.0, 2.1, 15.76], [1.81, 1.05, 18.77], [0.0, 0.0, 20.21], [-0.0, 2.1, 21.64], [1.9, 1.0, 24.65], [0.08, 18.86, 26.1], [0.1, 2.14, 27.45], [3.63, 4.18, 7.0], [1.81, 3.13, 8.44], [1.81, 5.23, 9.87], [3.63, 4.19, 12.88], [1.81, 3.14, 14.32], [1.81, 5.24, 15.76], [3.63, 4.19, 18.77], [1.81, 3.14, 20.21], [1.81, 5.24, 21.64], [0.07, 4.22, 24.58], [1.9, 3.16, 25.98], [1.84, 5.2, 27.49], [1.81, 7.33, 7.0], [3.62, 6.27, 8.44], [3.63, 8.38, 9.87], [1.81, 7.33, 12.88], [-0.0, 6.29, 14.32], [-0.0, 8.38, 15.76], [1.81, 7.33, 18.77], [-0.0, 6.29, 20.21], [-0.0, 8.38, 21.64], [1.8, 7.34, 24.66], [0.0, 6.27, 26.07], [3.54, 8.37, 27.57], [3.63, 10.47, 7.0], [1.81, 9.42, 8.44], [1.81, 11.52, 9.87], [3.63, 10.48, 12.88], [1.81, 9.43, 14.32], [1.81, 11.53, 15.76], [3.63, 10.48, 18.77], [1.81, 9.43, 20.21], [1.81, 11.53, 21.64], [3.53, 10.43, 24.65], [1.72, 9.42, 26.1], [1.7, 11.57, 27.45], [1.81, 13.61, 7.0], [3.62, 12.56, 8.44], [3.63, 14.66, 9.87], [1.81, 13.62, 12.88], [-0.0, 12.57, 14.32], [-0.0, 14.67, 15.76], [1.81, 13.62, 18.77], [-0.0, 12.57, 20.21], [-0.0, 14.67, 21.64], [1.73, 13.65, 24.57], [3.53, 12.59, 25.98], [3.59, 14.63, 27.49], [3.63, 16.76, 7.0], [1.81, 15.7, 8.44], [1.81, 17.81, 9.87], [3.63, 16.77, 12.88], [1.81, 15.72, 14.32], [1.81, 17.81, 15.76], [3.63, 16.77, 18.77], [1.81, 15.72, 20.21], [1.81, 17.81, 21.64], [0.0, 16.78, 24.66], [1.8, 15.7, 26.07], [1.89, 17.8, 27.57], [2.69, 8.69, 49.0], [0.88, 5.62, 48.4], [2.69, 6.16, 48.61], [0.88, 7.34, 47.21], [2.69, 7.81, 47.28], [0.88, 4.85, 46.71], [0.88, 6.26, 45.3], [2.69, 7.09, 45.34], [0.88, 4.86, 43.93], [2.69, 7.86, 43.48], [0.88, 7.35, 43.42], [2.69, 6.17, 42.13], [0.88, 5.66, 42.08], [2.69, 8.67, 41.63], [2.69, 7.3, 40.23], [0.88, 6.46, 40.22], [2.69, 8.67, 38.82], [0.88, 5.66, 38.37], [2.69, 6.17, 38.32], [0.88, 7.35, 37.02], [2.69, 7.86, 36.97], [0.88, 4.86, 36.52], [0.88, 6.23, 35.09], [2.7, 7.07, 35.14], [0.88, 4.85, 33.7], [2.71, 7.86, 33.26], [0.9, 7.36, 33.21], [2.71, 6.14, 31.97], [0.9, 5.68, 31.8], [2.72, 8.65, 31.39], [2.73, 7.21, 30.11], [0.91, 6.53, 30.11], [2.69, 18.12, 49.0], [0.88, 15.05, 48.4], [2.69, 15.59, 48.61], [0.88, 16.77, 47.21], [2.69, 17.24, 47.28], [0.88, 14.28, 46.71], [0.88, 15.69, 45.3], [2.69, 16.52, 45.34], [0.88, 14.29, 43.93], [2.69, 17.29, 43.48], [0.88, 16.78, 43.42], [2.69, 15.6, 42.13], [0.88, 15.09, 42.08], [2.69, 18.1, 41.63], [2.69, 16.73, 40.23], [0.88, 15.89, 40.22], [2.69, 18.1, 38.82], [0.88, 15.09, 38.37], [2.69, 15.6, 38.32], [0.88, 16.78, 37.02], [2.69, 17.29, 36.97], [0.88, 14.29, 36.52], [0.87, 15.66, 35.09], [2.68, 16.5, 35.14], [0.88, 14.28, 33.7], [2.67, 17.29, 33.26], [0.86, 16.79, 33.21], [2.67, 15.57, 31.97], [0.86, 15.11, 31.8], [2.66, 18.08, 31.4], [2.66, 16.64, 30.12], [0.85, 15.96, 30.11], [0.88, 3.98, 49.0], [2.69, 0.9, 48.4], [0.88, 1.45, 48.61], [2.69, 2.63, 47.21], [0.88, 3.1, 47.28], [2.69, 0.13, 46.71], [2.69, 1.54, 45.3], [0.88, 2.37, 45.34], [2.69, 0.14, 43.93], [0.88, 3.15, 43.48], [2.69, 2.64, 43.42], [0.88, 1.46, 42.13], [2.69, 0.95, 42.08], [0.88, 3.95, 41.63], [0.88, 2.58, 40.23], [2.69, 1.74, 40.22], [0.88, 3.95, 38.82], [2.69, 0.95, 38.37], [0.88, 1.46, 38.32], [2.69, 2.64, 37.02], [0.88, 3.15, 36.97], [2.69, 0.14, 36.52], [2.67, 1.52, 35.1], [0.86, 2.36, 35.14], [2.64, 0.12, 33.73], [0.84, 3.16, 33.26], [2.66, 2.65, 33.23], [0.82, 1.42, 32.0], [2.63, 0.96, 31.84], [0.86, 3.93, 31.37], [0.79, 2.44, 30.14], [2.61, 1.78, 30.14], [0.88, 13.41, 49.0], [2.69, 10.33, 48.4], [0.88, 10.88, 48.61], [2.69, 12.06, 47.21], [0.88, 12.53, 47.28], [2.69, 9.56, 46.71], [2.69, 10.97, 45.3], [0.88, 11.8, 45.34], [2.69, 9.57, 43.93], [0.88, 12.58, 43.48], [2.69, 12.07, 43.42], [0.88, 10.89, 42.13], [2.69, 10.38, 42.08], [0.88, 13.38, 41.63], [0.88, 12.01, 40.23], [2.69, 11.17, 40.22], [0.88, 13.38, 38.82], [2.69, 10.38, 38.37], [0.88, 10.89, 38.32], [2.69, 12.07, 37.02], [0.88, 12.58, 36.97], [2.69, 9.57, 36.52], [2.71, 10.95, 35.1], [0.9, 11.79, 35.14], [2.74, 9.55, 33.73], [0.91, 12.59, 33.26], [2.73, 12.08, 33.23], [0.94, 10.85, 32.0], [2.75, 10.39, 31.84], [0.9, 13.36, 31.37], [0.96, 11.87, 30.15], [2.78, 11.21, 30.15]], "relaxed_positions_A": [[1.81, 1.04, 7.0], [3.62, 18.85, 8.44], [3.63, 2.09, 9.87], [1.81, 1.05, 12.88], [0.0, 0.0, 14.32], [0.0, 2.1, 15.76], [1.81, 1.05, 18.77], [0.0, 0.0, 20.21], [0.0, 2.1, 21.64], [1.88, 1.02, 24.61], [0.06, 18.86, 26.06], [0.06, 2.12, 27.43], [3.63, 4.18, 7.0], [1.81, 3.13, 8.44], [1.81, 5.23, 9.87], [3.63, 4.19, 12.88], [1.81, 3.14, 14.32], [1.81, 5.24, 15.76], [3.63, 4.19, 18.77], [1.81, 3.14, 20.21], [1.81, 5.24, 21.64], [0.05, 4.22, 24.57], [1.87, 3.15, 25.98], [1.83, 5.21, 27.48], [1.81, 7.33, 7.0], [3.62, 6.27, 8.44], [3.63, 8.38, 9.87], [1.81, 7.33, 12.88], [0.0, 6.29, 14.32], [0.0, 8.38, 15.76], [1.81, 7.33, 18.77], [0.0, 6.29, 20.21], [0.0, 8.38, 21.64], [1.81, 7.34, 24.64], [-0.0, 6.27, 26.07], [3.58, 8.39, 27.52], [3.63, 10.47, 7.0], [1.81, 9.42, 8.44], [1.81, 11.52, 9.87], [3.63, 10.48, 12.88], [1.81, 9.43, 14.32], [1.81, 11.53, 15.76], [3.63, 10.48, 18.77], [1.81, 9.43, 20.21], [1.81, 11.53, 21.64], [3.57, 10.45, 24.6], [1.76, 9.43, 26.06], [1.76, 11.56, 27.43], [1.81, 13.61, 7.0], [3.62, 12.56, 8.44], [3.63, 14.66, 9.87], [1.81, 13.62, 12.88], [0.0, 12.57, 14.32], [0.0, 14.67, 15.76], [1.81, 13.62, 18.77], [0.0, 12.57, 20.21], [0.0, 14.67, 21.64], [1.77, 13.65, 24.56], [3.58, 12.58, 25.98], [3.62, 14.64, 27.48], [3.63, 16.76, 7.0], [1.81, 15.7, 8.44], [1.81, 17.81, 9.87], [3.63, 16.77, 12.88], [1.81, 15.72, 14.32], [1.81, 17.81, 15.76], [3.63, 16.77, 18.77], [1.81, 15.72, 20.21], [1.81, 17.81, 21.64], [0.01, 16.77, 24.64], [1.82, 15.7, 26.07], [1.87, 17.82, 27.52], [2.69, 8.69, 49.03], [0.88, 5.62, 48.43], [2.69, 6.16, 48.64], [0.88, 7.34, 47.24], [2.69, 7.81, 47.32], [0.88, 4.85, 46.74], [0.88, 6.26, 45.33], [2.69, 7.09, 45.37], [0.88, 4.86, 43.96], [2.69, 7.86, 43.51], [0.88, 7.35, 43.46], [2.69, 6.17, 42.16], [0.88, 5.66, 42.11], [2.69, 8.67, 41.66], [2.69, 7.3, 40.26], [0.88, 6.46, 40.26], [2.69, 8.67, 38.85], [0.88, 5.66, 38.4], [2.69, 6.17, 38.35], [0.88, 7.35, 37.06], [2.69, 7.86, 37.0], [0.88, 4.86, 36.55], [0.88, 6.23, 35.14], [2.7, 7.08, 35.15], [0.88, 4.86, 33.73], [2.71, 7.86, 33.32], [0.89, 7.36, 33.23], [2.7, 6.14, 31.99], [0.89, 5.67, 31.85], [2.71, 8.66, 31.42], [2.71, 7.18, 30.2], [0.9, 6.52, 30.11], [2.69, 18.12, 49.03], [0.88, 15.05, 48.43], [2.69, 15.59, 48.64], [0.88, 16.77, 47.24], [2.69, 17.24, 47.32], [0.88, 14.28, 46.74], [0.88, 15.69, 45.33], [2.69, 16.52, 45.37], [0.88, 14.29, 43.96], [2.69, 17.29, 43.51], [0.88, 16.78, 43.46], [2.69, 15.6, 42.16], [0.88, 15.09, 42.11], [2.69, 18.1, 41.66], [2.69, 16.73, 40.26], [0.88, 15.89, 40.26], [2.69, 18.1, 38.85], [0.88, 15.09, 38.4], [2.69, 15.6, 38.35], [0.88, 16.78, 37.06], [2.69, 17.29, 37.0], [0.88, 14.29, 36.55], [0.87, 15.66, 35.14], [2.69, 16.51, 35.15], [0.88, 14.29, 33.73], [2.68, 17.29, 33.32], [0.87, 16.79, 33.23], [2.68, 15.57, 31.99], [0.87, 15.1, 31.85], [2.68, 18.09, 31.42], [2.68, 16.61, 30.2], [0.86, 15.95, 30.11], [0.88, 3.98, 49.03], [2.69, 0.9, 48.43], [0.88, 1.45, 48.64], [2.69, 2.63, 47.24], [0.88, 3.1, 47.32], [2.69, 0.13, 46.74], [2.69, 1.54, 45.33], [0.88, 2.37, 45.37], [2.69, 0.14, 43.96], [0.88, 3.15, 43.51], [2.69, 2.64, 43.46], [0.88, 1.46, 42.16], [2.69, 0.95, 42.11], [0.88, 3.95, 41.66], [0.88, 2.58, 40.26], [2.69, 1.74, 40.26], [0.88, 3.95, 38.85], [2.69, 0.95, 38.4], [0.88, 1.46, 38.35], [2.69, 2.64, 37.06], [0.88, 3.15, 37.0], [2.69, 0.14, 36.55], [2.68, 1.52, 35.14], [0.87, 2.37, 35.15], [2.66, 0.13, 33.75], [0.86, 3.15, 33.32], [2.67, 2.65, 33.24], [0.84, 1.43, 32.02], [2.65, 0.95, 31.88], [0.86, 3.94, 31.4], [0.82, 2.43, 30.22], [2.63, 1.78, 30.14], [0.88, 13.41, 49.03], [2.69, 10.33, 48.43], [0.88, 10.88, 48.64], [2.69, 12.06, 47.24], [0.88, 12.53, 47.32], [2.69, 9.56, 46.74], [2.69, 10.97, 45.33], [0.88, 11.8, 45.37], [2.69, 9.57, 43.96], [0.88, 12.58, 43.51], [2.69, 12.07, 43.46], [0.88, 10.89, 42.16], [2.69, 10.38, 42.11], [0.88, 13.38, 41.66], [0.88, 12.01, 40.26], [2.69, 11.17, 40.26], [0.88, 13.38, 38.85], [2.69, 10.38, 38.4], [0.88, 10.89, 38.35], [2.69, 12.07, 37.06], [0.88, 12.58, 37.0], [2.69, 9.57, 36.55], [2.71, 10.95, 35.14], [0.89, 11.8, 35.15], [2.73, 9.57, 33.75], [0.9, 12.58, 33.32], [2.72, 12.08, 33.24], [0.92, 10.86, 32.02], [2.73, 10.38, 31.88], [0.9, 13.37, 31.4], [0.94, 11.86, 30.22], [2.75, 11.21, 30.14]], "largest_force_eV_per_A": 0.021}, "notes_on_the_results": {"warnings": ["In the slab of MgTi₂O₅, the elements' potentials have shifted from the bulk's by amounts that differ by 0.37 eV, and their mean places its edges."]}, "run_times": ["structure search with the learned potential PET-MAD and D3 (200 atoms): 549 s on 16 vCPUs (AMD EPYC).", "r²SCAN+rVV10 potentials and edges of a bulk crystal in our DFT code, 2 runs (3 to 16 atoms): 5 to 15 s each on 16 vCPUs (AMD EPYC, Intel Xeon).", "HSE06 band edges of a bulk crystal in our DFT code, 2 runs (3 to 16 atoms): 8 to 21 s each on 16 vCPUs (AMD EPYC, Intel Xeon).", "r²SCAN+rVV10 relaxation of a slab in our DFT code, 5 runs (72 to 200 atoms): 40 to 1,943 s each on 16 vCPUs (AMD EPYC, Intel Xeon).", "r²SCAN+rVV10 single point of a slab in our DFT code, 5 runs (72 to 200 atoms): 60 to 675 s each on 16 vCPUs (Intel Xeon)."]}